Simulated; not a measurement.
{"material": "P6₃/mmc Ti₂AlC(0001) on I-42d MgGeP₂(110)", "family": "metals on semiconductors and insulators", "design": {"substrate": "MgGeP2", "film": "Ti2AlC", "fit": 1}, "method": "One abrupt interface between two stoichiometric slabs in vacuum, at 0 K, with the film strained to the substrate. Indices are on the axes of each space group's standard setting. Each crystal was relaxed beforehand in r²SCAN+rVV10 in VASP. The learned potential PET-MAD ranked its faces and endings, and with D3 chose the arrangement, and but for magnetic metals and some other magnets set the film's thinning and inner displacements and each slab's far face, which DFT holds as they are. r²SCAN+rVV10 in our DFT code (PAW, 480 eV, dipole correction) relaxed up to 6 Å on each side of the interface, and the same atoms of each slab alone, for up to three pairs of endings. The values are those of the pair with the highest work of separation less the cost of its two cuts, which is the potential's less what the bare slabs gain in DFT. Band edges are those of the unstrained bulk crystals in HSE06, plus any spin–orbit shift from r²SCAN in VASP, lined up by the atoms' potentials in each slab's middle, and followed to the interface along any field there.", "check_against_measurements": {"summary": "The barriers were compared with published measurements on 249 pairs, whatever face was measured and with a pair's two barriers related by its measured gap, and were 0.45 eV off for electrons and 0.53 for holes (root mean square), with the largest misses on wide gaps. Their differences between two substrates under one metal beat predicting none, though for electrons only narrowly without the gaps of over 5 eV, but those between two metals on one substrate didn't: they were 0.44 eV off against 0.38, though 70% of those measured at 0.2 eV or more had the right sign. The works were compared with those of 62 pairs, mostly from liquid drops on ceramics or glass and then raised by 28% (the median by which the solid metals' calculated surface energies exceed their liquids' measured surface tensions), and were 0.76 J/m² too high on average, most of all on nitrides, SiC and diamond, and their differences were worse than predicting none (1.04 against 0.54 J/m²). The dipole is unchecked. Where two metals' barriers were calculated to differ by 0.65 eV or more, the measured difference was typically a third of that, so a ranking of metals is the calculation's, and may not hold in real contacts. The 25 electron barriers that were calculated at 0.6 eV or less, with 1.5 eV or more for holes, were 0.5 eV too low on average. About a fifth of the library was added after this comparison: most of its magnets, ordered alloys and semimetals, every crystal of over 24 atoms, and those with Pr, Nd or a noble gas. Eleven electron barriers with those metals, seven of them Cr's, were then 0.77 eV off, or 0.43 without Cr on BN, which was 2.2 eV too low. Three more were stopped unfinished.", "properties": {"electron barrier": {"bar": "missed, with an error in a change of substrate of 0.63 eV, against a bar of 0.40 and 1.31 for predicting no change", "least_change_taken_as_resolved": "0.65 eV"}, "hole barrier": {"bar": "missed, with an error in a change of substrate of 0.80 eV, against a bar of 0.40 and 1.71 for predicting no change", "least_change_taken_as_resolved": "0.8 eV"}}, "failed": {"a barrier's change between two metals on one substrate": "an error of 0.44 eV, against a bar of 0.40 and 0.38 for predicting no change", "work of separation": "an error in a change of 1.04 J/m², against a bar of 0.45 and 0.54 for predicting no change"}}, "known_limit": "Against measurements of liquid metals on crystals with a gap, this method's works of separation did worse than predicting no change. They are those of ideal, clean faces, and can be many times the measured ones, above all on diamond, SiC and nitrides. Our DFT code often warns that a k-mesh, which is shifted off Γ, lacks the crystal's symmetry. For 107 bulk crystals with that warning, the HSE06 gaps were within 0.1 eV of VASP's. Its effect on the slabs is untested.", "warnings": ["Nothing tests how far the two crystals would react in time, or whether this interface could be grown. Other faces, endings or oxygen contents can give very different values."], "caution": "Some of these results are doubtful; see the notes after them.", "substrate": {"formula": "MgGeP2", "space_group": "I-42d", "lattice_lengths_A": [5.746, 5.746, 10.588], "face": "(110)", "cells_in_the_ending": 1, "outer_planes_before_relaxing": "MgGeP₂, MgGeP₂ at 2.2 Å", "on_the_relaxed_bare_face": "each element's outermost atom lies at a depth of 0.0 Å for P, 0.7 Å for Mg and 0.8 Å for Ge", "hse06_gap_eV": 2.09, "r2scan_rvv10_gap_without_spin_orbit_coupling_eV": 1.67, "spin_orbit_coupling_included": true, "bare_ionisation_energy_eV": 5.79, "bare_electron_affinity_eV": 3.7}, "film": {"formula": "Ti2AlC", "space_group": "P6_3/mmc", "lattice_lengths_A": [3.052, 3.052, 13.682], "face": "(0001)", "cells_in_the_ending": 1, "outer_planes_before_relaxing": "Ti, C at 1.1 Å, Ti at 2.3 Å", "on_the_relaxed_bare_face": "each element's outermost atom lies at a depth of 0.0 Å for Ti, 1.1 Å for C and 4.6 Å for Al", "note": "The lattice lengths are the unstrained crystal's, and the bare levels the strained film's.", "bare_work_function_eV": 4.82}, "fit": "16 cells of Ti₂AlC(0001) on 3 of MgGeP₂(110), with [10-10] along [001], in 129.1 Å² and 236 atoms; the film is strained by +0.1% and −0.2% in the plane and +0.0% along its normal", "values": {"electron_barrier_eV": 0.63, "hole_barrier_eV": 1.46, "work_of_separation_J_per_m2": 3.33, "shortest_distance_across_A": 2.42, "interface_dipole_eV": 0.49}, "standard_errors": {}, "definitions": {"electron_barrier_eV": "The substrate's conduction edge less the Fermi level.", "hole_barrier_eV": "The Fermi level less the substrate's valence edge.", "work_of_separation_J_per_m2": "The energy to part the interface into two relaxed slabs, with the film still strained.", "shortest_distance_across_A": "The shortest distance between an atom of the substrate and one of the film.", "interface_dipole_eV": "How far joining raises the film's levels against the substrate's, from where a common vacuum level puts them."}, "search": ["the learned potential PET-MAD, with D3's dispersion, relaxed 32 placings of 2 pairs of endings, and has a work of separation of 3.49 J/m² for this one", "MgGeP₂ ends, before relaxing and in one cell of its face, in MgGeP₂, MgGeP₂ at 2.2 Å", "Ti₂AlC ends, before relaxing and in one cell of its face, in Ti, C at 1.1 Å, Ti at 2.3 Å"], "other_endings": [], "bonding": "shortest distance across 2.42 Å (Ti–P, the film's atom first); contacts within 1.17 times their covalent radii and 0.7 Å of both atoms' shortest: Ti–P 13.9 per nm² at 2.42–3.03 Å, Ti–Ge 5.4 per nm² at 2.50–3.00 Å, Ti–Mg 5.4 per nm² at 2.73–3.34 Å", "structure": {"cell_A": [[-8.399, 6.446, 0.0], [-3.221, -12.892, 0.0], [0.0, 0.0, 43.2]], "symbols": "P Mg Ge P P Mg Ge P P Mg Ge P P Mg Ge P P Mg Ge P P Mg Ge P P Mg Ge P P Mg Ge P P Mg Ge P P Mg Ge P P Mg Ge P P Mg Ge P P Mg Ge P P Mg Ge P P Mg Ge P P Mg Ge P P Mg Ge P P Mg Ge P P Mg Ge P P Mg Ge P P Mg Ge P P Mg Ge P P Mg Ge P P Mg Ge P P Mg Ge P P Mg Ge P P Mg Ge P Al Ti C Ti Al Ti C Ti Al Ti C Ti Al Ti C Ti Al Ti C Ti Al Ti C Ti Al Ti C Ti Al Ti C Ti Al Ti C Ti Al Ti C Ti Al Ti C Ti Al Ti C Ti Al Ti C Ti Al Ti C Ti Al Ti C Ti Al Ti C Ti Al Ti C Ti Al Ti C Ti Al Ti C Ti Al Ti C Ti Al Ti C Ti Al Ti C Ti Al Ti C Ti Al Ti C Ti Al Ti C Ti Al Ti C Ti Al Ti C Ti Al Ti C Ti Al Ti C Ti Al Ti C Ti Al Ti C Ti Al Ti C Ti", "substrate_atoms": 108, "positions_from_the_learned_potential_A": [[-8.51, 3.84, 6.54], [-6.43, -0.22, 7.22], [-2.0, -3.36, 7.35], [-2.38, -5.6, 6.92], [-3.46, -2.34, 8.8], [-5.82, -3.22, 8.85], [-3.31, -0.02, 8.93], [-7.78, 0.72, 9.12], [-2.71, -5.75, 10.86], [-2.48, -3.23, 11.0], [-6.65, -0.0, 11.01], [-8.49, 4.12, 11.09], [-7.65, 0.9, 12.91], [-3.34, -0.0, 13.03], [-5.81, -3.22, 13.03], [-3.6, -2.51, 13.15], [-8.66, 3.93, 14.94], [-6.67, -0.0, 15.06], [-2.47, -3.22, 15.06], [-2.59, -5.54, 15.18], [-3.45, -2.32, 16.97], [-5.81, -3.22, 17.09], [-3.34, -0.0, 17.09], [-7.8, 0.71, 17.21], [-2.72, -5.77, 18.96], [-2.39, -3.27, 19.02], [-6.66, -0.03, 19.1], [-8.49, 4.14, 19.31], [-7.61, 0.96, 20.98], [-3.36, 0.02, 21.27], [-5.67, -3.34, 21.18], [-3.53, -2.51, 21.1], [-8.23, 4.1, 23.4], [-4.11, -6.97, 22.84], [-3.01, -2.97, 23.23], [-1.96, -5.33, 23.46], [-5.06, -9.05, 6.54], [-8.16, 6.23, 7.22], [-6.95, -9.81, 7.35], [-4.1, 0.84, 6.92], [-8.4, -8.79, 8.8], [-7.55, 3.23, 8.85], [-8.26, -6.46, 8.93], [-1.1, 0.72, 9.12], [-4.43, 0.7, 10.86], [-4.21, 3.22, 11.0], [-11.6, -6.45, 11.01], [-5.04, -8.78, 11.09], [-4.2, -11.99, 12.91], [-8.28, -6.45, 13.03], [-7.54, 3.22, 13.03], [-5.32, 3.93, 13.15], [-5.21, -8.96, 14.94], [-8.4, 6.45, 15.06], [-4.2, 3.22, 15.06], [-4.31, 0.9, 15.18], [-8.4, -8.77, 16.97], [-7.54, 3.22, 17.09], [-8.28, -6.45, 17.09], [-1.12, 0.71, 17.21], [-4.44, 0.63, 19.03], [-4.23, 3.11, 19.03], [-11.62, -6.44, 19.12], [-5.16, -8.8, 19.24], [-4.14, -12.07, 21.1], [-8.0, -6.46, 20.96], [-7.51, 3.3, 21.25], [-5.33, 3.97, 21.09], [-5.39, -9.43, 23.31], [-6.89, -0.38, 22.92], [-7.83, -9.04, 23.23], [-4.39, 0.59, 23.5], [-6.78, -2.61, 6.54], [-4.71, -6.67, 7.22], [-8.68, -3.36, 7.35], [-9.05, -5.6, 6.92], [-10.13, -2.34, 8.8], [-4.1, -9.66, 8.85], [-9.98, -0.02, 8.93], [-6.05, -5.73, 9.12], [-9.38, -5.75, 10.86], [-9.15, -3.23, 11.0], [-4.92, -6.45, 11.01], [-6.77, -2.33, 11.09], [-5.92, -5.54, 12.91], [-10.01, -0.0, 13.03], [-4.08, -9.67, 13.03], [-10.27, -2.51, 13.15], [-6.93, -2.51, 14.94], [-4.95, -6.45, 15.06], [-9.15, -3.22, 15.06], [-9.26, -5.54, 15.18], [-10.12, -2.32, 16.97], [-4.08, -9.67, 17.09], [-10.01, -0.0, 17.09], [-6.07, -5.74, 17.21], [-9.41, -5.66, 19.02], [-9.31, -3.11, 19.25], [-4.91, -6.48, 19.07], [-6.88, -2.38, 19.39], [-5.61, -5.7, 21.11], [-1.56, -6.23, 21.12], [-4.3, -9.75, 21.16], [-2.24, -8.72, 21.42], [-6.23, -2.98, 23.44], [-10.76, -6.09, 22.84], [-10.03, -3.35, 23.37], [-8.13, -6.19, 23.47], [-6.7, -6.96, 36.66], [-5.31, -8.04, 34.42], [-6.93, -8.71, 33.26], [-6.71, -6.96, 32.11], [-5.31, -8.04, 29.87], [-6.7, -6.96, 27.63], [-6.92, -8.71, 26.48], [-5.3, -8.01, 25.35], [-7.87, -4.14, 36.66], [-6.48, -5.22, 34.42], [-8.11, -5.89, 33.26], [-7.88, -4.14, 32.11], [-6.48, -5.22, 29.87], [-7.89, -4.13, 27.61], [-8.1, -5.88, 26.53], [-6.51, -5.18, 25.24], [-10.9, -3.74, 36.66], [-9.51, -4.81, 34.42], [-11.13, -5.48, 33.26], [-10.91, -3.74, 32.11], [-9.51, -4.81, 29.87], [-10.93, -3.75, 27.61], [-11.14, -5.48, 26.44], [-9.51, -4.84, 25.3], [-3.67, -7.37, 36.66], [-2.28, -8.44, 34.42], [-3.91, -9.11, 33.26], [-3.68, -7.36, 32.11], [-2.28, -8.44, 29.87], [-3.7, -7.36, 27.63], [-3.91, -9.11, 26.45], [-2.28, -8.39, 25.4], [-4.85, -4.55, 36.66], [-3.45, -5.62, 34.42], [-5.08, -6.29, 33.26], [-4.85, -4.54, 32.11], [-3.45, -5.62, 29.87], [-4.87, -4.54, 27.61], [-5.11, -6.26, 26.48], [-3.46, -5.61, 25.37], [-6.02, -1.73, 36.66], [-4.62, -2.8, 34.42], [-6.25, -3.47, 33.26], [-6.02, -1.72, 32.11], [-4.63, -2.8, 29.87], [-6.03, -1.73, 27.62], [-6.28, -3.46, 26.48], [-4.64, -2.82, 25.34], [-7.19, 1.09, 36.66], [-5.8, 0.02, 34.42], [-7.42, -0.65, 33.26], [-7.2, 1.1, 32.11], [-5.8, 0.02, 29.87], [-7.18, 1.1, 27.61], [-7.43, -0.67, 26.5], [-5.78, 0.02, 25.4], [-9.05, -1.32, 36.66], [-7.65, -2.4, 34.42], [-9.28, -3.07, 33.26], [-9.05, -1.32, 32.11], [-7.65, -2.4, 29.87], [-9.05, -1.32, 27.64], [-9.31, -3.07, 26.5], [-7.72, -2.38, 25.28], [-1.82, -4.95, 36.66], [-8.82, 0.42, 34.42], [-2.05, -6.69, 33.26], [-1.83, -4.95, 32.11], [-8.83, 0.42, 29.87], [-1.81, -4.92, 27.63], [-2.05, -6.66, 26.52], [-8.83, 0.42, 25.34], [-2.99, -2.13, 36.66], [-1.6, -3.2, 34.42], [-3.22, -3.87, 33.26], [-3.0, -2.13, 32.11], [-1.6, -3.2, 29.87], [-2.98, -2.13, 27.6], [-3.21, -3.87, 26.48], [-1.55, -3.25, 25.23], [-4.16, 0.69, 36.66], [-2.77, -0.38, 34.42], [-4.4, -1.05, 33.26], [-4.17, 0.69, 32.11], [-2.77, -0.38, 29.87], [-4.14, 0.7, 27.6], [-4.38, -1.07, 26.47], [-2.82, -0.41, 25.26], [-5.34, 3.51, 36.66], [-3.94, 2.44, 34.42], [-5.57, 1.77, 33.26], [-5.34, 3.51, 32.11], [-3.94, 2.44, 29.87], [-5.33, 3.5, 27.61], [-5.54, 1.77, 26.45], [-3.9, 2.42, 25.25], [-8.36, 3.91, 36.66], [-6.97, 2.84, 34.42], [-8.6, 2.17, 33.26], [-8.37, 3.92, 32.11], [-6.97, 2.84, 29.87], [-8.38, 3.9, 27.61], [-8.57, 2.16, 26.43], [-6.94, 2.87, 25.27], [-1.14, 0.29, 36.66], [-8.14, 5.66, 34.42], [-1.37, -1.46, 33.26], [-1.14, 0.29, 32.11], [-8.14, 5.66, 29.87], [-1.15, 0.29, 27.56], [-1.37, -1.48, 26.41], [-8.14, 5.61, 25.36], [-5.53, -9.78, 36.66], [-4.13, -10.86, 34.42], [-2.54, 1.36, 33.26], [-5.54, -9.78, 32.11], [-4.14, -10.86, 29.87], [-5.53, -9.8, 27.59], [-2.51, 1.35, 26.38], [-4.1, -10.8, 25.23], [-9.73, -6.56, 36.66], [-8.33, -7.63, 34.42], [-6.74, 4.59, 33.26], [-9.74, -6.56, 32.11], [-8.34, -7.63, 29.87], [-9.75, -6.56, 27.62], [-6.75, 4.57, 26.48], [-8.33, -7.63, 25.4]], "relaxed_positions_A": [[-8.51, 3.84, 6.54], [-6.43, -0.22, 7.22], [-2.0, -3.36, 7.35], [-2.38, -5.6, 6.92], [-3.46, -2.34, 8.8], [-5.82, -3.22, 8.85], [-3.31, -0.02, 8.93], [-7.78, 0.72, 9.12], [-2.71, -5.75, 10.86], [-2.48, -3.23, 11.0], [-6.65, -0.0, 11.01], [-8.49, 4.12, 11.09], [-7.65, 0.9, 12.91], [-3.34, 0.0, 13.03], [-5.81, -3.22, 13.03], [-3.6, -2.51, 13.15], [-8.66, 3.93, 14.94], [-6.67, 0.0, 15.06], [-2.47, -3.22, 15.06], [-2.59, -5.54, 15.18], [-3.45, -2.32, 16.97], [-5.81, -3.22, 17.09], [-3.34, 0.0, 17.09], [-7.8, 0.71, 17.21], [-2.72, -5.77, 18.97], [-2.38, -3.26, 19.05], [-6.66, 0.01, 19.12], [-8.47, 4.14, 19.3], [-7.67, 0.99, 20.96], [-3.35, -0.02, 21.33], [-5.68, -3.25, 21.17], [-3.5, -2.56, 21.17], [-8.17, 4.05, 23.49], [-4.46, -6.68, 22.94], [-3.1, -3.18, 23.31], [-1.98, -5.42, 23.5], [-5.06, -9.05, 6.54], [-8.16, 6.23, 7.22], [-6.95, -9.81, 7.35], [-4.1, 0.84, 6.92], [-8.4, -8.79, 8.8], [-7.55, 3.23, 8.85], [-8.26, -6.46, 8.93], [-1.1, 0.72, 9.12], [-4.43, 0.7, 10.86], [-4.21, 3.22, 11.0], [-11.6, -6.45, 11.01], [-5.04, -8.78, 11.09], [-4.2, -11.99, 12.91], [-8.28, -6.45, 13.03], [-7.54, 3.22, 13.03], [-5.32, 3.93, 13.15], [-5.21, -8.96, 14.94], [-8.4, 6.45, 15.06], [-4.2, 3.22, 15.06], [-4.31, 0.9, 15.18], [-8.4, -8.77, 16.97], [-7.54, 3.22, 17.09], [-8.28, -6.45, 17.09], [-1.12, 0.71, 17.21], [-4.42, 0.63, 19.05], [-4.18, 3.12, 19.04], [-11.62, -6.44, 19.12], [-5.1, -8.8, 19.25], [-4.14, -12.06, 21.09], [-8.08, -6.46, 21.0], [-7.5, 3.34, 21.29], [-5.29, 3.96, 21.11], [-5.28, -9.45, 23.37], [-6.97, -0.22, 22.98], [-7.79, -9.13, 23.25], [-4.4, 0.57, 23.54], [-6.78, -2.61, 6.54], [-4.71, -6.67, 7.22], [-8.68, -3.36, 7.35], [-9.05, -5.6, 6.92], [-10.13, -2.34, 8.8], [-4.1, -9.66, 8.85], [-9.98, -0.02, 8.93], [-6.05, -5.73, 9.12], [-9.38, -5.75, 10.86], [-9.15, -3.23, 11.0], [-4.92, -6.45, 11.01], [-6.77, -2.33, 11.09], [-5.92, -5.54, 12.91], [-10.01, 0.0, 13.03], [-4.08, -9.67, 13.03], [-10.27, -2.51, 13.15], [-6.93, -2.51, 14.94], [-4.95, -6.45, 15.06], [-9.15, -3.22, 15.06], [-9.26, -5.54, 15.18], [-10.12, -2.32, 16.97], [-4.08, -9.67, 17.09], [-10.01, 0.0, 17.09], [-6.07, -5.74, 17.21], [-9.42, -5.66, 19.0], [-9.29, -3.13, 19.24], [-4.91, -6.48, 19.06], [-6.87, -2.33, 19.34], [-5.72, -5.61, 21.02], [-1.61, -6.3, 21.16], [-4.2, -9.72, 21.2], [-2.09, -8.81, 21.43], [-6.27, -2.87, 23.45], [-10.86, -6.06, 22.94], [-9.8, -3.35, 23.38], [-8.1, -6.14, 23.51], [-6.72, -6.98, 36.72], [-5.33, -8.05, 34.49], [-6.96, -8.72, 33.32], [-6.73, -6.97, 32.18], [-5.33, -8.05, 29.93], [-6.73, -6.97, 27.68], [-6.95, -8.72, 26.5], [-5.33, -8.0, 25.38], [-7.9, -4.16, 36.72], [-6.5, -5.23, 34.49], [-8.13, -5.9, 33.32], [-7.9, -4.15, 32.18], [-6.51, -5.23, 29.93], [-7.92, -4.14, 27.65], [-8.12, -5.9, 26.57], [-6.53, -5.22, 25.34], [-10.92, -3.75, 36.72], [-9.53, -4.83, 34.49], [-11.16, -5.5, 33.32], [-10.93, -3.75, 32.18], [-9.53, -4.82, 29.93], [-10.95, -3.75, 27.65], [-11.16, -5.5, 26.51], [-9.54, -4.86, 25.37], [-3.7, -7.38, 36.72], [-2.3, -8.45, 34.49], [-3.93, -9.12, 33.32], [-3.7, -7.38, 32.18], [-2.31, -8.45, 29.93], [-3.72, -7.37, 27.68], [-3.93, -9.12, 26.48], [-2.3, -8.39, 25.4], [-4.87, -4.56, 36.72], [-3.47, -5.63, 34.49], [-5.1, -6.3, 33.32], [-4.88, -4.56, 32.18], [-3.48, -5.63, 29.93], [-4.89, -4.55, 27.67], [-5.14, -6.28, 26.54], [-3.48, -5.62, 25.42], [-6.04, -1.74, 36.72], [-4.65, -2.81, 34.49], [-6.27, -3.48, 33.32], [-6.05, -1.74, 32.18], [-4.65, -2.81, 29.93], [-6.05, -1.74, 27.67], [-6.3, -3.47, 26.53], [-4.66, -2.83, 25.38], [-7.21, 1.08, 36.72], [-5.82, 0.01, 34.49], [-7.45, -0.66, 33.32], [-7.22, 1.08, 32.18], [-5.82, 0.01, 29.93], [-7.2, 1.08, 27.68], [-7.44, -0.68, 26.54], [-5.8, 0.02, 25.44], [-9.07, -1.34, 36.72], [-7.67, -2.41, 34.49], [-9.3, -3.08, 33.32], [-9.08, -1.33, 32.18], [-7.68, -2.41, 29.93], [-9.07, -1.33, 27.67], [-9.34, -3.07, 26.53], [-7.72, -2.4, 25.32], [-1.84, -4.96, 36.72], [-8.85, 0.41, 34.49], [-2.08, -6.71, 33.32], [-1.85, -4.96, 32.18], [-8.85, 0.41, 29.93], [-1.84, -4.94, 27.68], [-2.08, -6.68, 26.56], [-8.83, 0.41, 25.4], [-3.01, -2.14, 36.72], [-1.62, -3.21, 34.49], [-3.25, -3.89, 33.32], [-3.02, -2.14, 32.18], [-1.62, -3.21, 29.93], [-2.99, -2.14, 27.64], [-3.23, -3.88, 26.52], [-1.56, -3.27, 25.31], [-4.19, 0.68, 36.72], [-2.79, -0.39, 34.49], [-4.42, -1.07, 33.32], [-4.19, 0.68, 32.18], [-2.79, -0.39, 29.93], [-4.15, 0.69, 27.66], [-4.39, -1.07, 26.5], [-2.8, -0.38, 25.31], [-5.36, 3.5, 36.72], [-3.96, 2.43, 34.49], [-5.59, 1.76, 33.32], [-5.36, 3.5, 32.18], [-3.97, 2.43, 29.93], [-5.35, 3.48, 27.65], [-5.55, 1.75, 26.51], [-3.91, 2.39, 25.31], [-8.39, 3.9, 36.72], [-6.99, 2.83, 34.49], [-8.62, 2.16, 33.32], [-8.39, 3.9, 32.18], [-6.99, 2.83, 29.93], [-8.4, 3.88, 27.66], [-8.59, 2.14, 26.51], [-6.99, 2.8, 25.34], [-1.16, 0.28, 36.72], [-8.16, 5.65, 34.49], [-1.39, -1.47, 33.32], [-1.17, 0.28, 32.18], [-8.17, 5.65, 29.93], [-1.16, 0.27, 27.63], [-1.39, -1.49, 26.47], [-8.17, 5.61, 25.4], [-5.55, -9.8, 36.72], [-4.16, -10.87, 34.49], [-2.56, 1.35, 33.32], [-5.56, -9.79, 32.18], [-4.16, -10.87, 29.93], [-5.55, -9.8, 27.64], [-2.53, 1.34, 26.46], [-4.13, -10.85, 25.31], [-9.75, -6.57, 36.72], [-8.36, -7.65, 34.49], [-6.76, 4.58, 33.32], [-9.76, -6.57, 32.18], [-8.36, -7.65, 29.93], [-9.77, -6.58, 27.67], [-6.77, 4.54, 26.52], [-8.37, -7.64, 25.42]], "largest_force_eV_per_A": 0.059}, "notes_on_the_results": {"warnings": ["The joined cell has rearranged, moving an atom of P in MgGeP₂ by 1.3 Å, and another search could end elsewhere.", "The crystals have begun to react or mix, and the values include that. These atoms have lost at least half of their shortest bonds to their own crystal, and are bonded to the other: 1 Ge of MgGeP₂ (from P to Ti)."]}, "run_times": ["structure search with the learned potential PET-MAD and D3 (236 atoms): 550 s on 16 vCPUs (AMD EPYC).", "r²SCAN+rVV10 potentials and edges of a bulk crystal in our DFT code (8 atoms): 5 s on 16 vCPUs (AMD EPYC).", "HSE06 band edges of a bulk crystal in our DFT code (8 atoms): 10 s on 16 vCPUs (AMD EPYC).", "r²SCAN+rVV10 relaxation of a slab in our DFT code, 3 runs (108 to 236 atoms): 70 to 896 s each on 16 vCPUs (AMD EPYC).", "r²SCAN+rVV10 single point of a slab in our DFT code (236 atoms): 401 s on 60 vCPUs (AMD EPYC).", "r²SCAN+rVV10 single point of a slab in our DFT code, 2 runs (108 to 128 atoms): 214 to 217 s each on 16 vCPUs (Intel Xeon)."]}